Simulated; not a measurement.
{"material": "Ce(001) on Ta₂Si(112) (CuAl₂ structure)", "family": "metal films on silicides and a germanide", "design": {"metal": "Ce(001)", "substrate": "Ta2Si(112)"}, "method": "The DFT code. r²SCAN+rVV10 with PAW at 450 eV, with spin where the film is Fe, Co, Ni or Cr. A film of four planes (six for Ga, Sb and Bi) is strained to share a cell with the ceramic's slab, usually of up to 140 atoms. PET-MAD picks the best of 16 placings, and DFT relaxes the ceramic's upper half and the film's two nearest planes, with the rest of the film rigid. Each material's crystal and surface energy were calculated once beforehand, and aren't among a design's timed runs.", "check_against_measurements": {"summary": "No measurement of wetting was found for these crystals, so the values are unchecked. On insulating oxides and halides, the same method's changes were 0.73 J/m² off, against 0.84 for predicting none.", "properties": {}}, "no_result": "A structure did not settle.", "run_times": ["search of a film's placings with PET-MAD (120 atoms): 75 s on 16 vCPUs (AMD EPYC).", "r²SCAN+rVV10 relaxation of a slab, 15 runs (48 to 120 atoms): 1,270 to 5,792 s each on 16 vCPUs (AMD EPYC, Intel Xeon).", "r²SCAN+rVV10 relaxation of a slab, 2 runs (72 atoms): 81 to 209 s each on 16 vCPUs (AMD EPYC, Intel Xeon)."]}